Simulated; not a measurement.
{"series": "Paramagnetic pairs with Sc on a site of Hf in polar orthorhombic HfO₂, at the charge +1", "what_changes": "its partner (a small v is a vacancy)", "about": "These values are gathered from the members' own records, and the series may have further members that aren't given here. A pair of members is compared in the methods that have both. The methods disagree on it if two put it in opposite orders, each by more than any stated margin, and it's otherwise too close to tell if one is within that margin. Signs are counted likewise. A percentage is null where the mean size is within the margin. Agreement between methods doesn't show that they're right.", "quantities": [{"quantity": "the principal hyperfine coupling of ¹⁷⁷Hf, for the shell and along the axis where it's largest in HSE06, in MHz", "methods_and_checks": ["These are calculated by DFT in VASP, in HSE06, a dielectric-dependent PBE0, r²SCAN and PBEsol, all at HSE06's static structure, with no spin–orbit coupling. Even in the hybrids, a small isotropic part can be off by tens of per cent or more for that reason, as each record's tests on radicals show. Each cell has one k-point. For the same spin density a coupling goes as 1/S. Against measured couplings, HSE06's median error in size was 7% for nuclei other than transition-metal guests' own, which passed our check, and 39% for those, which missed it: d³ and d⁵ ions were too small, and the d⁷ and d⁸ ions of Co, Ni and Cu too large."], "members": [{"member": "F_O, S = 1/2", "note": "on site 1 of O's 2 kinds (3 Hf at a mean 2.10 Å in the crystal); its own record has a further note; perhaps not the lowest state", "HSE06": -22.1, "DD-PBE0": -21.2, "r²SCAN": -21.0, "PBEsol": -15.5}, {"member": "H_i, S = 1/2", "note": "its own record has a further note; perhaps not the lowest state", "HSE06": -15.8, "DD-PBE0": -15.3, "r²SCAN": -15.2, "PBEsol": -11.7}, {"member": "N_O, S = 1/2", "note": "on site 1 of O's 2 kinds (3 Hf at a mean 2.10 Å in the crystal); its own record has a further note", "HSE06": 30.9, "DD-PBE0": 31.7, "r²SCAN": 32.3, "PBEsol": 36.2}, {"member": "Ta_Hf, S = 1/2", "note": "its own record has a further note", "HSE06": -16.8, "DD-PBE0": -16.3, "r²SCAN": -16.3, "PBEsol": -12.4}], "agreement": {"margin": 1.0, "all methods": {"on_each_member's_sign": {"agree": 4, "disagree": 0}, "on_each_pair's_order": {"agree": 5, "disagree": 0, "too_close_to_tell": 1}}, "DD-PBE0 against HSE06": {"on_each_member's_sign": {"agree": 4, "disagree": 0}, "on_each_pair's_order": {"agree": 5, "disagree": 0, "too_close_to_tell": 1}, "mean_difference": 0.675, "mean_absolute_difference_as_percent_of_the_mean_size": 3.2, "mean_absolute_difference_in_changes_between_members_as_percent_of_their_mean_size": 0.9}, "r²SCAN against HSE06": {"on_each_member's_sign": {"agree": 4, "disagree": 0}, "on_each_pair's_order": {"agree": 5, "disagree": 0, "too_close_to_tell": 1}, "mean_difference": 0.9, "mean_absolute_difference_as_percent_of_the_mean_size": 4.2, "mean_absolute_difference_in_changes_between_members_as_percent_of_their_mean_size": 2.0}, "PBEsol against HSE06": {"on_each_member's_sign": {"agree": 4, "disagree": 0}, "on_each_pair's_order": {"agree": 5, "disagree": 0, "too_close_to_tell": 1}, "mean_difference": 5.1, "mean_absolute_difference_as_percent_of_the_mean_size": 23.8, "mean_absolute_difference_in_changes_between_members_as_percent_of_their_mean_size": 5.3}}}, {"quantity": "the principal hyperfine coupling of ¹⁷O, for the shell and along the axis where it's largest in HSE06, in MHz", "methods_and_checks": ["These are calculated by DFT in VASP, in HSE06, a dielectric-dependent PBE0, r²SCAN and PBEsol, all at HSE06's static structure, with no spin–orbit coupling. Even in the hybrids, a small isotropic part can be off by tens of per cent or more for that reason, as each record's tests on radicals show. Each cell has one k-point. For the same spin density a coupling goes as 1/S. Against measured couplings, HSE06's median error in size was 7% for nuclei other than transition-metal guests' own, which passed our check, and 39% for those, which missed it: d³ and d⁵ ions were too small, and the d⁷ and d⁸ ions of Co, Ni and Cu too large."], "members": [{"member": "F_O, S = 1/2", "note": "on site 1 of O's 2 kinds (3 Hf at a mean 2.10 Å in the crystal); its own record has a further note; perhaps not the lowest state", "HSE06": -290.0, "DD-PBE0": -280.0, "r²SCAN": -299.0, "PBEsol": -177.0}, {"member": "H_i, S = 1/2", "note": "its own record has a further note; perhaps not the lowest state", "HSE06": -291.0, "DD-PBE0": -282.0, "r²SCAN": -302.0, "PBEsol": -183.0}, {"member": "N_O, S = 1/2", "note": "on site 1 of O's 2 kinds (3 Hf at a mean 2.10 Å in the crystal); its own record has a further note", "HSE06": -56.4, "DD-PBE0": -55.7, "r²SCAN": -66.1, "PBEsol": -51.0}, {"member": "Ta_Hf, S = 1/2", "note": "its own record has a further note", "HSE06": -292.0, "DD-PBE0": -283.0, "r²SCAN": -304.0, "PBEsol": -182.0}], "agreement": {"margin": 1.0, "all methods": {"on_each_member's_sign": {"agree": 4, "disagree": 0}, "on_each_pair's_order": {"agree": 4, "disagree": 0, "too_close_to_tell": 2}}, "DD-PBE0 against HSE06": {"on_each_member's_sign": {"agree": 4, "disagree": 0}, "on_each_pair's_order": {"agree": 4, "disagree": 0, "too_close_to_tell": 2}, "mean_difference": 7.17, "mean_absolute_difference_as_percent_of_the_mean_size": 3.1, "mean_absolute_difference_in_changes_between_members_as_percent_of_their_mean_size": 3.9}, "r²SCAN against HSE06": {"on_each_member's_sign": {"agree": 4, "disagree": 0}, "on_each_pair's_order": {"agree": 4, "disagree": 0, "too_close_to_tell": 2}, "mean_difference": -10.4, "mean_absolute_difference_as_percent_of_the_mean_size": 4.5, "mean_absolute_difference_in_changes_between_members_as_percent_of_their_mean_size": 1.5}, "PBEsol against HSE06": {"on_each_member's_sign": {"agree": 4, "disagree": 0}, "on_each_pair's_order": {"agree": 4, "disagree": 0, "too_close_to_tell": 2}, "mean_difference": 84.1, "mean_absolute_difference_as_percent_of_the_mean_size": 36.2, "mean_absolute_difference_in_changes_between_members_as_percent_of_their_mean_size": 45.9}}}]}